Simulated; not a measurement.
{"property": "nucleation of a metal on a surface: a small cluster, flat against heaped", "metal": "Mn", "atoms": 5, "substrate": "α-cristobalite SiO₂(101) with 2.4 OSiMe₃ and 2.4 OH per nm²", "series": ["Mn clusters on α-cristobalite SiO₂(101) with 2.4 OSiMe₃ and 2.4 OH per nm², by the number of atoms", "Clusters of 5 atoms on α-cristobalite SiO₂(101) with 2.4 OSiMe₃ and 2.4 OH per nm², by the metal", "Clusters of 5 Mn atoms, by the substrate"], "slab": "The slab was cut from the bulk crystal, with two sheets of tetrahedra. Its lowest layers are held at the bulk's places, and their cut bonds are capped with H. Its top was annealed with the learned potential PET-MAD-S 1.6, and r²SCAN+rVV10 then chose among several forms. SiMe₃ took the place of H in half of the silanols. Its cell has 160 atoms. The groups are crowded, and this is one of several ways to place them.", "method": "Plane-wave PAW DFT, with a dipole correction, a 2×2 k-mesh and 0.03 eV of Gaussian smearing, from which the energies are extrapolated to none. r²SCAN+rVV10 (cutoff 570 eV) chose the structures. PBEsol (510 eV) and rev-vdW-DF2 (510 eV) relaxed those again wherever they give a value, with no wider search. All are on r²SCAN+rVV10's lattice. In the DFT code each final energy had a search for lower electronic states with collinear spins, which doesn't try every magnetic order. There is no spin–orbit, zero-point or thermal term, and no vibrations were calculated. The free atom is in each method's lowest state, which needn't be the real atom's.", "search": "The learned potentials PET-MAD-S v1.6.0 and PET-OMat-S v1.0.0 (with D3) and a third one relaxed 566 random, grown and altered starts, some of them as deep as the lone adatom, and any that split or came within 4.3 Å of its periodic image was dropped. r²SCAN+rVV10 at 450 eV on a 1×1 k-mesh shifted off Γ began to relax 31 of their low structures, and went on with 9, of which 2 had the full settings. A potential also chose some of the relaxations' steps, but every structure here ends on DFT's own forces (at most 0.06 eV/Å, or 0.08 in the other relaxed methods).", "definitions": "A cluster is heaped if an atom sits on top of others, or stands over 1.2 Å above one and clearly further from the slab, so an upright one counts. Any other is called flat, and can be tilted, puckered or even three-dimensional. Either may be a saddle. One under which a bond of the slab has parted counts apart, as reacted. Reactions, alloying and defects weren't searched for. But for their difference, the energies are of the lower of flat and heaped, and a positive binding is a gain.", "known_errors": "This method missed our own marks against measurements. In r²SCAN+rVV10, dimers' binding on metals had a median error of 47% (0.09 eV; always guessing the measured median gives 34%), too strong in 6 of 14, with the right sign in 10 of 11 changes over 0.1 eV. Lone atoms' binding, nearly all on metals, had a median error of 26% (0.53 eV; always guessing the measured median gives 15%), too strong in 21 of 26, with the right sign in 48 of 62 changes over 0.1 eV. Whether the flat cluster of six is the lower gave the observed wetting in 50 of 59 pairs, and wrongly said 'wets' in 9 and 'does not wet' in 0, while guessing that metals alone are wetted gets 50. No nitride, silica or passivated face was among these. A search of twice the effort from another seed, on 25 random pairs of this sort, ended over 0.1 eV lower for 8 of 129 structures and as much higher for 1 (by at most 1.2 eV, or 11% of that one's binding against free atoms). It found 6 forms that the first hadn't, and missed 3. With a denser mesh (and a metal one layer thicker) or a wider sheet, the binding per atom of 12 clusters of four against free atoms moved by at most 0.09 eV (2%). Heaped less flat moved by at most 0.11 eV (10% of its mean size), but for one case whose new search missed the lowest heap, by 2.0 eV.", "doubts": ["Some of these results are doubtful; see the notes after them."], "energies_eV": {"binding per atom, against lone adatoms": {"r²SCAN+rVV10": 1.05, "PBEsol": 1.43, "rev-vdW-DF2": 1.15}, "binding of the last atom, against a lone adatom": {"r²SCAN+rVV10": 1.78, "PBEsol": 2.57, "rev-vdW-DF2": 2.08}, "binding per atom, against free atoms": {"r²SCAN+rVV10": 1.39, "PBEsol": 1.75, "rev-vdW-DF2": 1.43}, "binding against two clusters, of 3 and 2 atoms": {"r²SCAN+rVV10": 2.75, "PBEsol": 3.63, "rev-vdW-DF2": 3.06}}, "agreement_on_the_sign": {"binding per atom, against lone adatoms": "all 3 methods agree"}, "forms_not_found": {"flat": "Of the flat structures that r²SCAN+rVV10 followed, 10 became heaped."}, "reacted_over_the_lowest_intact_in_r²SCAN+rVV10_eV": -1.85, "structures_in_r²SCAN+rVV10": {"surface_cell_ang": [[12.86, 0.0], [-2.05, 12.69]], "heaped": {"shape": "three-dimensional", "raised_atoms": 3, "distances_between_neighbours_ang": [2.5, 2.56, 2.6, 2.62, 2.63, 2.64, 2.66, 2.68, 2.76], "each_atom's_nearest_in_the_slab_ang": ["H 3.48", "H 2.53, H 2.90", "H 3.38", "O 2.15", "H 2.33, H 2.39, C 2.71"], "heights_over_the_clean_slab's_highest_atom_but_H_ang": [2.13, -0.17, 0.98, -1.63, 0.0], "largest_move_of_a_slab_atom_but_H_ang": 1.55, "bader_charge_e": 0.29, "atoms'_Hirshfeld_moments_muB": [4.5, 4.4, 4.6, -4.5, 4.0], "moment_of_the_cell_muB": 13.0, "highest_filled_and_lowest_empty_level_on_the_mesh_from_the_vacuum_eV": [-3.24, -2.53], "binding_within_the_cluster_lifted_off_and_frozen_eV": 5.81, "binding_of_that_frozen_cluster_to_the_slab_eV": 1.13, "distance_to_its_periodic_image_ang": 10.5, "atoms_from_its_middle_ang": ["Mn 0.86 -0.37 1.86", "Mn 0.28 -1.48 -0.43", "Mn -1.38 0.40 0.72", "Mn -0.77 0.40 -1.89", "Mn 1.01 1.05 -0.26"], "nearest_slab_atoms_ang": ["O -1.39 1.57 -3.59", "H 3.08 1.99 0.24", "H 1.81 3.26 0.16", "H -1.15 -3.53 -0.82", "H 3.30 -0.30 -0.61", "C 2.85 3.02 -0.06", "H -1.67 2.48 -3.42", "H 1.56 -1.28 -3.03", "H -2.80 -1.62 -2.52", "H -0.47 3.65 -0.60", "O -0.65 -0.43 -5.02", "H 3.50 0.27 -2.27", "H 0.86 -4.77 -0.57", "O 2.49 2.51 -2.89", "Si -1.43 0.97 -5.14", "H -3.67 -1.37 -1.02", "H -2.31 -3.45 0.50", "C 4.04 0.00 -1.37"]}, "reacted": {"shape": "three-dimensional", "distances_between_neighbours_ang": [2.55, 2.56, 2.59, 2.63, 2.67, 2.68, 2.68, 2.71, 2.96], "each_atom's_nearest_in_the_slab_ang": ["H 1.91, O 2.00", "H 1.99, O 2.20, O 2.52", "H 1.93", "H 2.17", "O 2.41"], "heights_over_the_clean_slab's_highest_atom_but_H_ang": [-2.05, -2.05, -0.09, -1.2, -2.23], "slab_bonds_parted": {"H–O": 1}, "largest_move_of_a_slab_atom_but_H_ang": 2.58, "bader_charge_e": 1.7, "atoms'_Hirshfeld_moments_muB": [-4.4, -4.5, 4.4, 4.2, -4.3], "moment_of_the_cell_muB": -5.0, "highest_filled_and_lowest_empty_level_on_the_mesh_from_the_vacuum_eV": [-3.07, -2.16], "distance_to_its_periodic_image_ang": 9.0, "atoms_from_its_middle_ang": ["Mn -0.60 1.38 -0.52", "Mn 1.98 0.70 -0.53", "Mn 0.31 -0.05 1.43", "Mn -2.01 -0.58 0.32", "Mn 0.31 -1.44 -0.71"], "nearest_slab_atoms_ang": ["H 0.81 1.68 0.74", "O 0.68 1.62 -2.04", "H -2.38 -2.49 1.29", "O 0.13 -2.78 -2.70", "O 3.89 2.20 -1.19", "H -3.44 -2.67 -0.17", "H 3.14 -1.49 -1.35", "H -4.07 -1.19 1.91", "C -3.02 -3.16 0.71", "H -1.08 3.82 0.94", "H 2.72 2.63 1.57", "H -4.62 0.40 1.34", "O 1.22 -0.52 -3.50", "Si 0.41 0.89 -3.44", "H 4.50 -0.76 0.63", "H 5.07 0.08 -0.80", "C -4.94 -0.61 1.60", "H -0.13 -3.69 1.66", "Si 1.06 -2.08 -3.86"]}}, "lone_adatom": {"binding_against_the_free_atom_eV": {"r²SCAN+rVV10": 0.34, "PBEsol": 0.32, "rev-vdW-DF2": 0.29}, "in_r²SCAN+rVV10": {"each_atom's_nearest_in_the_slab_ang": ["O 2.36, H 2.71, H 2.71"], "heights_over_the_clean_slab's_highest_atom_but_H_ang": [-1.77], "largest_move_of_a_slab_atom_but_H_ang": 0.23, "bader_charge_e": 0.21, "atoms'_Hirshfeld_moments_muB": [5.0], "moment_of_the_cell_muB": 5.0, "highest_filled_and_lowest_empty_level_on_the_mesh_from_the_vacuum_eV": [-3.52, -1.86]}}, "free_atom's_unpaired_electrons": {"r²SCAN+rVV10": 5.0, "PBEsol": 5.0, "rev-vdW-DF2": 5.0, "HSE06+D3(BJ)": 5.0}, "clean_slab_in_r²SCAN+rVV10": {"band_edges_from_the_vacuum_on_a_2x2_mesh_through_Gamma_eV": [-6.86, -0.93]}, "other_runs": "Those of the lone adatom, the clean slab and the other references are in this pair's record of two atoms, and each smaller cluster's in its own.", "notes_on_the_results": {"doubts": ["The lone adatom lies 1.8 Å below the slab's highest atom but H, and so in the surface or a hollow of it.", "Under the heaped cluster of 4, a slab atom over 4.5 Å away moved by 1.2 Å, so its energy may include a change of the surface itself.", "An atom of the heaped cluster of 4 lies 1.1 Å below the slab's highest atom but H, and so in the surface or a hollow of it.", "Under the heaped cluster, a slab atom over 4.5 Å away moved by 1.5 Å, so its energy may include a change of the surface itself.", "An atom of the heaped cluster lies 1.6 Å below the slab's highest atom but H, and so in the surface or a hollow of it.", "In r²SCAN+rVV10 the lone adatom has sunk into the surface, while 4 of the 5 atoms of the cluster that the energies use lie over 1.5 Å higher. So its bindings against lone adatoms include the cost of bringing those up, and don't say how atoms bind when they meet on top of the surface.", "With 2, 3, 4 and 5 Mn a reacted structure lies lower in r²SCAN+rVV10, so the intact ones that the energies use are only metastable."]}, "run_times": ["relaxations with a learned potential, and not DFT, 4 runs (165 atoms): 2 to 34 s each on one shared H100.", "search for a cluster's structures on the learned potential PET-MAD-S v1.6.0 (165 atoms): 3,616 s on 8 vCPUs (AMD EPYC).", "search for a cluster's structures on the learned potential PET-OMat-S v1.0.0 (165 atoms): 1,575 s on 8 vCPUs (AMD EPYC).", "r²SCAN+rVV10 points of a first look at a cluster (first steps chosen on PET-MAD-S v1.6.0, corrected to them), in the DFT code, 10 runs (165 atoms): 29 to 69 s each on one H100.", "r²SCAN+rVV10 points of a first look at a cluster (first steps chosen on PET-OMat-S v1.0.0, corrected to them), in the DFT code, 16 runs (165 atoms): 25 to 42 s each on one H100.", "r²SCAN+rVV10 points of a first look at a cluster, in the DFT code, 5 runs (165 atoms): 18 to 22 s each on one H100.", "r²SCAN+rVV10 points that relax a cluster (first steps chosen on PET-OMat-S v1.0.0, corrected to them), in the DFT code, 5 runs (165 atoms): 49 to 90 s each on one H100.", "r²SCAN+rVV10 points that relax a cluster, in the DFT code, 2 runs (165 atoms): 14 to 89 s each on one H100.", "r²SCAN+rVV10 points that relax a cluster, with the search for lower states, in the DFT code, 2 runs (165 atoms): 115 to 152 s each on one H100.", "search for a cluster's structures at the lone adatom's depth, on the learned potential PET-MAD-S v1.6.0, 3 runs (165 atoms): 917 to 980 s each on 16 vCPUs (AMD EPYC).", "search for a cluster's structures at the lone adatom's depth, on the learned potential PET-OMat-S v1.0.0, 3 runs (165 atoms): 455 to 739 s each on 16 vCPUs (AMD EPYC).", "r²SCAN+rVV10 points that relax a cluster (first steps chosen on PET-MAD-S v1.6.0, corrected to them), in the DFT code, 2 runs (165 atoms): 87 to 89 s each on one H100.", "r²SCAN+rVV10 points that relax a cluster, with the search for lower states (first steps chosen on PET-OMat-S v1.0.0, corrected to them), in the DFT code (165 atoms): 234 s on one H100.", "PBEsol points that relax a cluster, with the search for lower states, in the DFT code (165 atoms): 57 s on one H100.", "rev-vdW-DF2 points that relax a cluster, with the search for lower states, in the DFT code (165 atoms): 66 s on one H100.", "r²SCAN+rVV10 single points of a cluster lifted off its slab, with the search for lower states, in the DFT code (5 atoms): 19 s on one H100."]}